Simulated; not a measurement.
{"material": "R-3m LiPb(11-20) on R3m InSe(0001)", "family": "metals on semiconductors and insulators", "design": {"substrate": "InSe R3m", "film": "LiPb", "fit": 1}, "method": "One abrupt interface between two stoichiometric slabs in vacuum, at 0 K, with the film strained to the substrate. Indices are on the axes of each space group's standard setting. Each crystal was relaxed beforehand in r²SCAN+rVV10 in VASP. The learned potential PET-MAD ranked its faces and endings, and with D3 chose the arrangement, and but for magnetic metals and some other magnets set the film's thinning and inner displacements and each slab's far face, which DFT holds as they are. r²SCAN+rVV10 in our DFT code (PAW, 480 eV, dipole correction) relaxed up to 6 Å on each side of the interface, and the same atoms of each slab alone, for up to three pairs of endings. The values are those of the pair with the highest work of separation less the cost of its two cuts, which is the potential's less what the bare slabs gain in DFT. Band edges are those of the unstrained bulk crystals in HSE06, plus any spin–orbit shift from r²SCAN in VASP, lined up by the atoms' potentials in each slab's middle, and followed to the interface along any field there.", "check_against_measurements": {"summary": "The barriers were compared with published measurements on 249 pairs, whatever face was measured and with a pair's two barriers related by its measured gap, and were 0.45 eV off for electrons and 0.53 for holes (root mean square), with the largest misses on wide gaps. Their differences between two substrates under one metal beat predicting none, though for electrons only narrowly without the gaps of over 5 eV, but those between two metals on one substrate didn't: they were 0.44 eV off against 0.38, though 70% of those measured at 0.2 eV or more had the right sign. The works were compared with those of 62 pairs, mostly from liquid drops on ceramics or glass and then raised by 28% (the median by which the solid metals' calculated surface energies exceed their liquids' measured surface tensions), and were 0.76 J/m² too high on average, most of all on nitrides, SiC and diamond, and their differences were worse than predicting none (1.04 against 0.54 J/m²). The dipole is unchecked. Where two metals' barriers were calculated to differ by 0.65 eV or more, the measured difference was typically a third of that, so a ranking of metals is the calculation's, and may not hold in real contacts. The 25 electron barriers that were calculated at 0.6 eV or less, with 1.5 eV or more for holes, were 0.5 eV too low on average. About a fifth of the library was added after this comparison: most of its magnets, ordered alloys and semimetals, every crystal of over 24 atoms, and those with Pr, Nd or a noble gas. Eleven electron barriers with those metals, seven of them Cr's, were then 0.77 eV off, or 0.43 without Cr on BN, which was 2.2 eV too low. Three more were stopped unfinished.", "properties": {"electron barrier": {"bar": "missed, with an error in a change of substrate of 0.63 eV, against a bar of 0.40 and 1.31 for predicting no change", "least_change_taken_as_resolved": "0.65 eV"}, "hole barrier": {"bar": "missed, with an error in a change of substrate of 0.80 eV, against a bar of 0.40 and 1.71 for predicting no change", "least_change_taken_as_resolved": "0.8 eV"}}, "failed": {"a barrier's change between two metals on one substrate": "an error of 0.44 eV, against a bar of 0.40 and 0.38 for predicting no change", "work of separation": "an error in a change of 1.04 J/m², against a bar of 0.45 and 0.54 for predicting no change"}}, "known_limit": "Against measurements of liquid metals on crystals with a gap, this method's works of separation did worse than predicting no change. They are those of ideal, clean faces, and can be many times the measured ones, above all on diamond, SiC and nitrides. Our DFT code often warns that a k-mesh, which is shifted off Γ, lacks the crystal's symmetry. For 107 bulk crystals with that warning, the HSE06 gaps were within 0.1 eV of VASP's. Its effect on the slabs is untested.", "warnings": ["Nothing tests how far the two crystals would react in time, or whether this interface could be grown. Other faces, endings or oxygen contents can give very different values."], "caution": "Some of these results are doubtful; see the notes after them.", "substrate": {"formula": "InSe", "space_group": "R3m", "lattice_lengths_A": [4.022, 4.022, 25.297], "face": "(0001)", "cells_in_the_ending": 1, "outer_planes_before_relaxing": "Se, In at 1.3 Å", "on_the_relaxed_bare_face": "each element's outermost atom lies at a depth of 0.0 Å for Se and 1.3 Å for In", "hse06_gap_eV": 1.12, "r2scan_rvv10_gap_without_spin_orbit_coupling_eV": 0.8, "spin_orbit_coupling_included": true, "bare_ionisation_energy_eV": 5.68, "bare_electron_affinity_eV": 4.55}, "film": {"formula": "LiPb", "space_group": "R-3m", "lattice_lengths_A": [4.973, 4.973, 6.115], "face": "(11-20)", "cells_in_the_ending": 1, "outer_planes_before_relaxing": "LiPb, LiPb at 2.5 Å", "on_the_relaxed_bare_face": "each element's outermost atom lies at a depth of 0.0 Å for Li and 0.1 Å for Pb", "note": "The lattice lengths are the unstrained crystal's, and the bare levels the strained film's.", "bare_work_function_eV": 3.78}, "fit": "4 cells of LiPb(11-20) on 5 of InSe(0001), with [1-10-1] along [10-10], in 70.0 Å² and 100 atoms; the film is strained by +0.8% and −1.1% in the plane and +0.4% along its normal", "values": {"electron_barrier_eV": -0.33, "hole_barrier_eV": 1.46, "work_of_separation_J_per_m2": 0.39, "shortest_distance_across_A": 2.69, "interface_dipole_eV": -0.44}, "standard_errors": {"electron_barrier_eV": 0.33, "hole_barrier_eV": 0.33, "interface_dipole_eV": 0.33}, "definitions": {"electron_barrier_eV": "The substrate's conduction edge less the Fermi level.", "hole_barrier_eV": "The Fermi level less the substrate's valence edge.", "work_of_separation_J_per_m2": "The energy to part the interface into two relaxed slabs, with the film still strained.", "shortest_distance_across_A": "The shortest distance between an atom of the substrate and one of the film.", "interface_dipole_eV": "How far joining raises the film's levels against the substrate's, from where a common vacuum level puts them.", "standard_errors": "Rough allowances for tied endings, a field in a slab, charge in r²SCAN's bands or a semimetal's gap on the k-mesh. They aren't statistical, and leave out the method's own error."}, "search": ["the learned potential PET-MAD, with D3's dispersion, relaxed 32 placings, and has a work of separation of 0.48 J/m² for this one", "InSe ends, before relaxing and in one cell of its face, in Se, In at 1.3 Å", "LiPb ends, before relaxing and in one cell of its face, in LiPb, LiPb at 2.5 Å"], "other_endings": [], "bonding": "shortest distance across 2.69 Å (Li–Se, the film's atom first); contacts within 1.17 times their covalent radii and 0.7 Å of both atoms' shortest: Li–Se 4.3 per nm² at 2.69–2.87 Å", "structure": {"cell_A": [[0.0, 6.966, 0.0], [-10.055, -3.483, 0.0], [0.0, 0.0, 50.4]], "symbols": "Se In In Se Se In In Se Se In In Se Se In In Se Se In In Se Se In In Se Se In In Se Se In In Se Se In In Se Se In In Se Se In In Se Se In In Se Se In In Se Se In In Se Se In In Se Li Pb Li Pb Li Pb Li Pb Li Pb Li Pb Li Pb Li Pb Li Pb Li Pb Li Pb Li Pb Li Pb Li Pb Li Pb Li Pb Li Pb Li Pb Li Pb Li Pb", "substrate_atoms": 60, "positions_from_the_learned_potential_A": [[-6.03, 3.49, 7.58], [-8.04, 2.33, 8.86], [-8.04, 2.32, 11.65], [-4.02, 0.0, 12.92], [-8.04, 2.32, 16.03], [-6.03, 1.16, 17.3], [-6.03, 1.16, 20.09], [-8.04, 2.32, 21.36], [-6.03, 1.16, 24.46], [-8.05, -0.0, 25.7], [-10.05, 3.46, 28.54], [-6.0, 1.13, 29.81], [-2.01, 3.49, 7.58], [-4.02, 2.33, 8.86], [-4.02, 2.32, 11.65], [-0.0, 0.0, 12.92], [-4.02, 2.32, 16.03], [-2.01, 1.16, 17.3], [-2.01, 1.16, 20.09], [-4.02, 2.32, 21.36], [-2.01, 1.16, 24.46], [-4.02, -0.0, 25.69], [-6.02, 3.46, 28.54], [-2.05, 1.14, 29.85], [-4.02, 0.01, 7.58], [-6.03, -1.15, 8.86], [-6.03, -1.16, 11.65], [-2.01, 3.48, 12.92], [-6.03, -1.16, 16.03], [-4.02, 4.64, 17.3], [-4.02, 4.64, 20.09], [-6.03, -1.16, 21.36], [-4.02, 4.64, 24.46], [-6.04, 3.49, 25.72], [-8.02, -0.03, 28.5], [-3.99, 4.63, 29.86], [-8.04, 0.01, 7.58], [-10.05, -1.15, 8.86], [-0.0, 2.32, 11.65], [-6.03, 3.48, 12.92], [-0.0, 2.32, 16.03], [-8.04, -2.32, 17.3], [-8.04, -2.32, 20.09], [0.0, 2.32, 21.36], [-8.04, -2.32, 24.46], [-0.0, 0.0, 25.72], [-1.98, 3.46, 28.54], [-8.05, -2.34, 29.87], [-10.05, -3.48, 7.58], [-2.01, 5.81, 8.86], [-2.01, 5.81, 11.65], [-8.04, 0.0, 12.92], [-2.01, 5.81, 16.03], [-10.06, 1.16, 17.3], [0.0, 4.64, 20.09], [-2.01, 5.81, 21.36], [-0.0, 4.64, 24.46], [-2.01, 3.49, 25.72], [-4.01, -0.04, 28.47], [-9.99, 1.14, 29.87], [-3.67, 1.05, 42.82], [-6.19, -0.69, 42.81], [-6.18, 1.05, 40.27], [-3.67, -0.7, 40.36], [-3.67, 1.04, 37.83], [-6.18, -0.7, 37.83], [-6.18, 1.04, 35.47], [-3.69, -0.71, 35.15], [-3.6, 1.06, 32.29], [-6.18, -0.58, 32.92], [-8.7, 1.05, 42.82], [-1.16, 2.79, 42.81], [-1.15, 4.53, 40.27], [-8.7, -0.7, 40.36], [-8.69, 1.04, 37.83], [-1.15, 2.79, 37.83], [-1.15, 4.53, 35.41], [-8.7, -0.69, 35.15], [-8.89, 1.06, 32.37], [-1.14, 2.7, 32.95], [-3.67, 4.53, 42.82], [-6.19, 2.79, 42.81], [-6.18, 4.53, 40.27], [-3.67, 2.79, 40.36], [-3.67, 4.53, 37.83], [-6.18, 2.79, 37.83], [-6.22, 4.54, 35.39], [-3.69, 2.8, 35.15], [-3.7, 4.53, 32.47], [-6.2, 2.67, 32.93], [-8.7, -2.43, 42.82], [-1.16, 6.27, 42.81], [-1.15, 1.05, 40.27], [-8.7, 2.79, 40.36], [-8.69, -2.44, 37.83], [-1.15, 6.27, 37.83], [-1.19, 1.05, 35.48], [-8.71, 2.78, 35.16], [-8.56, -2.43, 32.46], [-1.17, 6.36, 32.96]], "relaxed_positions_A": [[-6.03, 3.49, 7.58], [-8.04, 2.33, 8.86], [-8.04, 2.32, 11.65], [-4.02, 0.0, 12.92], [-8.04, 2.32, 16.03], [-6.03, 1.16, 17.3], [-6.03, 1.16, 20.09], [-8.04, 2.32, 21.36], [-6.03, 1.16, 24.46], [-8.04, -0.0, 25.71], [-10.07, 3.44, 28.53], [-6.02, 1.11, 29.8], [-2.01, 3.49, 7.58], [-4.02, 2.33, 8.86], [-4.02, 2.32, 11.65], [0.0, 0.0, 12.92], [-4.02, 2.32, 16.03], [-2.01, 1.16, 17.3], [-2.01, 1.16, 20.09], [-4.02, 2.32, 21.36], [-2.01, 1.16, 24.46], [-4.02, -0.01, 25.7], [-6.03, 3.44, 28.54], [-2.04, 1.12, 29.84], [-4.02, 0.01, 7.58], [-6.03, -1.15, 8.86], [-6.03, -1.16, 11.65], [-2.01, 3.48, 12.92], [-6.03, -1.16, 16.03], [-4.02, 4.64, 17.3], [-4.02, 4.64, 20.09], [-6.03, -1.16, 21.36], [-4.02, 4.64, 24.46], [-6.03, 3.49, 25.73], [-8.03, -0.03, 28.49], [-4.0, 4.62, 29.82], [-8.04, 0.01, 7.58], [-10.05, -1.15, 8.86], [0.0, 2.32, 11.65], [-6.03, 3.48, 12.92], [0.0, 2.32, 16.03], [-8.04, -2.32, 17.3], [-8.04, -2.32, 20.09], [0.0, 2.32, 21.36], [-8.04, -2.32, 24.46], [-0.0, 0.0, 25.73], [-1.99, 3.44, 28.54], [-8.06, -2.35, 29.83], [-10.05, -3.48, 7.58], [-2.01, 5.81, 8.86], [-2.01, 5.81, 11.65], [-8.04, 0.0, 12.92], [-2.01, 5.81, 16.03], [-10.06, 1.16, 17.3], [0.0, 4.64, 20.09], [-2.01, 5.81, 21.36], [0.0, 4.64, 24.46], [-2.01, 3.49, 25.73], [-4.02, -0.04, 28.48], [-10.01, 1.12, 29.85], [-3.66, 1.06, 42.86], [-6.18, -0.68, 42.85], [-6.17, 1.06, 40.31], [-3.66, -0.68, 40.41], [-3.66, 1.06, 37.87], [-6.17, -0.68, 37.87], [-6.17, 1.05, 35.46], [-3.68, -0.72, 35.18], [-3.64, 1.07, 32.48], [-6.18, -0.62, 32.9], [-8.69, 1.06, 42.86], [-1.15, 2.81, 42.85], [-1.14, 4.55, 40.31], [-8.69, -0.68, 40.41], [-8.68, 1.06, 37.87], [-1.14, 2.8, 37.87], [-1.14, 4.54, 35.41], [-8.71, -0.68, 35.18], [-8.81, 1.07, 32.45], [-1.14, 2.74, 32.93], [-3.66, 4.55, 42.86], [-6.18, 2.81, 42.85], [-6.17, 4.55, 40.31], [-3.66, 2.8, 40.41], [-3.66, 4.54, 37.87], [-6.17, 2.8, 37.87], [-6.22, 4.55, 35.42], [-3.68, 2.85, 35.19], [-3.68, 4.55, 32.49], [-6.19, 2.75, 32.93], [-8.69, -2.42, 42.86], [-1.15, 6.29, 42.85], [-1.14, 1.06, 40.31], [-8.69, 2.8, 40.41], [-8.68, -2.42, 37.87], [-1.14, 6.28, 37.87], [-1.21, 1.06, 35.47], [-8.71, 2.81, 35.18], [-8.61, -2.42, 32.48], [-1.16, 6.35, 32.92]], "largest_force_eV_per_A": 0.017}, "notes_on_the_results": {"warnings": ["The Fermi level has reached r²SCAN's own conduction band, whose carriers hold it back, so the barriers are less sure. The edges are read just behind the relaxed atoms.", "A negative barrier's size isn't reliable, since the edges were corrected after the charge had settled, and the k-mesh misses the band's extremum. It means that there is little or no barrier, and that the other is about the gap."]}, "run_times": ["structure search with the learned potential PET-MAD and D3 (100 atoms): 86 s on 16 vCPUs (AMD EPYC).", "r²SCAN+rVV10 potentials and edges of a bulk crystal in our DFT code (4 atoms): 8 s on 16 vCPUs (Intel Xeon).", "HSE06 band edges of a bulk crystal in our DFT code (4 atoms): 13 s on 16 vCPUs (AMD EPYC).", "r²SCAN+rVV10 relaxation of a slab in our DFT code, 3 runs (40 to 100 atoms): 42 to 360 s each on 16 vCPUs (AMD EPYC, Intel Xeon).", "r²SCAN+rVV10 single point of a slab in our DFT code, 3 runs (40 to 100 atoms): 27 to 485 s each on 16 vCPUs (AMD EPYC, Intel Xeon)."]}